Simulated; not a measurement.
{"formula": "TaI5Cl6", "space_group": "P-1", "property": "orbital make-up of the electronic states", "method": {"name": "r²SCAN+rVV10, with Löwdin's projections of the states", "program": "our DFT code", "known_error": "In our tests on 61 crystals, our DFT code and VASP agreed within 0.05 eV on a centre and 1 point on a share nine times in ten, but another choice of orbitals often changes a share by 10 to 60% of itself, and typically moves a centre by 0.1 eV, or by 0.3 for an early metal's d and 0.7 for a metal's p."}, "notes": ["Our DFT code projects the states on free atoms' orbitals, made orthogonal by Löwdin's method, and our own script averages over energy, so counts and shares are approximate.", "A shell's centre is the mean energy of the middle 80% of its filled states, over all its element's atoms, and its marks are the means around their 10% and 90% points. Its count includes its share of the bonds, so a formally empty shell has one too.", "Energies are from the valence-band top, and states are counted down to −17 eV. A shell may have gaps between its marks, so its centre is a mean and needn't be a level. Weight in a distant band can pull a mark far out, and the centre too.", "The shares of the highest filled and the lowest empty state are means over any states that are degenerate with them. Those within 0.3 eV can differ, since a flatter band nearby can outweigh that state.", "The rest of the states lies in shells that aren't named, such as most elements' outer s, or in no orbital, as between the atoms. Most metals' empty p shells aren't projected on, so their neighbours' counts and shares take in part of that weight.", "These states are calculated without spin–orbit coupling, which would split I 5p and Ta 5d."], "caution": "The crystal's structure or ground state is in some doubt; see the notes after the results.", "structure": {"cell": {"a": 6.546, "b": 8.467, "c": 7.688, "alpha": 103.47, "beta": 96.94, "gamma": 92.18}, "sites": [["Ta", "1a", 0, 0, 0], ["I", "1g", 0, 0.5, 0.5], ["I", "2i", 0.3909, 0.549, 0.7444], ["I", "2i", 0.4447, 0.7445, 0.2869], ["Cl", "2i", 0.0815, 0.27, -0.0065], ["Cl", "2i", 0.2781, 0.9182, 0.841], ["Cl", "2i", 0.2171, 1.0416, 0.2814]], "relaxed_in": "r²SCAN+rVV10", "starting_structure": "a guess, made by putting other elements into another crystal's structure, and relaxing or resizing it with learned potentials"}, "values": {"filled_shells": {"Ta 5d": {"electrons_per_atom": 3.2, "centre_eV": null, "lower_mark_eV": null, "upper_mark_eV": -2.9}, "I 5p": {"electrons_per_atom": 4.9, "centre_eV": -2.01, "lower_mark_eV": -4.8, "upper_mark_eV": -0.3}, "Cl 3p": {"electrons_per_atom": 5.3, "centre_eV": -2.72, "lower_mark_eV": -4.6, "upper_mark_eV": -1.4}}, "shares_within_0.3_eV_of_the_valence_band_top_percent": {"I 5p": 96, "Cl 3p": 3, "the rest": 1}, "shares_within_0.3_eV_of_the_conduction_band_bottom_percent": {"I 5p": 74, "Ta 5d": 15, "Cl 3p": 6, "the rest": 5}, "shares_of_the_highest_filled_state_percent": {"I 5p": 94, "Cl 3p": 5, "the rest": 1}, "shares_of_the_lowest_empty_state_percent": {"I 5p": 67, "Ta 5d": 23, "Cl 3p": 5, "the rest": 5}}, "ground_state": {"method": "r²SCAN+rVV10", "program": "our DFT code", "energy_above_hull_meV_per_atom": 8, "magnetic_order": "none"}, "notes_on_the_results": {"notes": ["Part of Ta 5d lies far down, among the s bands, which pull its lower mark down to −13.2 eV, and can pull its centre too, which comes out at −4.77 eV, so neither is given as a value.", "The remaining notes are on the crystal's structure and ground state.", "The crystal's relaxation moved far from the starting structure.", "In our tests on crystals of molecules, so narrow a gap in r²SCAN+rVV10 was typically 25 to 40% narrower than HSE06's."]}, "run_times": {"this_property": ["Our DFT code, r²SCAN+rVV10 single point with density of states (12 atoms, 48 k-points, 504-point k-mesh for the density of states): 72 s on 16 vCPUs (Intel Xeon)."]}}